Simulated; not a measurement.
{"film": "amorphous In₂O₃", "defect": "one H in an oxygen vacancy", "series": "Single H atoms in oxygen vacancies in amorphous In₂O₃, from site to site", "method": "Plane-wave PAW DFT in our DFT code, at the one k-point (¼, ¼, ¼) and at the film's own fixed lattice. r²SCAN found the structures, with the middle of a smooth cutoff at 330 eV in the searches and then at 540 eV. HSE06, DD-PBE0 and HISS are single points at those structures, at 510 eV. DD-PBE0 has 1/ε∞ = 0.243 of exact exchange, by the film's calculated ε∞, and HISS is a double range-separated hybrid. An even number of electrons was relaxed without spin, and then tested for a lower magnetic state in r²SCAN, but in the hybrids only at saddles with a narrow gap. \"HSE06, relaxed\" is no single point, but has each structure converged again in HSE06. At each charge DFT relaxed starting structures about the site, and for a full shell that stayed there a learned potential proposed more. The lowest form at the site was taken, which needn't be the lowest in the cell. Where hops were searched, it then settled, step by step, into any lower minimum that it reaches with its electrons kept, either over less than 0.2 eV or, if that minimum is no hop away, by a way no higher than its lowest hop. Values are for the settled form unless they say otherwise. Only forms with the H on metal were searched, and a hydroxyl beside trapped electrons may lie lower. Further electrons count as the defect's if a metal within 4.2 Å of the H has a good share of them, so their trap may be a new bond beside it. Some starts at −1 moved metals or an O by 1 to 3 Å to make room for one, and how fast such a form arises is unknown. The learned potential followed up only the first round of those starts, and only where that gave a new or lower form. A hop moves an O or H by over 1.5 Å to another site, or changes what an H is bonded to. It keeps any trapped electrons at every minimum and saddle on its way, and in r²SCAN has a barrier back of at least 0.15 eV. Its barrier is r²SCAN's highest saddle over the start, with no zero-point energy or correction for images. Where it has several, those within 0.1 eV of that one were tested too, and some lower ones, as where its prefactor is large. Its rate adds the waiting time over any of them that lengthens the wait by a quarter or more in some method. An untested one may still be the slowest. A rate is along that one way, and counts no time in any minimum but the start. A hop's end may fall further. A single hop may be undone, so these aren't the activation energies of diffusion. Climbing-image nudged elastic bands (NEBs) ran towards the likeliest neighbouring minima. A saddle was sought at each hump, and any that converged was relaxed down both sides, until saddles, or NEBs with no hump, joined the two ends, or a few rounds had run. The lowest hops found are given, with each sort of end in turn. Rates are from harmonic transition-state theory with quantum modes and no thermal expansion, times Skodje and Truhlar's tunnelling factor for a parabolic barrier. A prefactor is one saddle's rate divided by exp(−barrier/kT), so it includes the zero-point energy, which the barrier leaves out. Every method's rate has r²SCAN's prefactor, in which any other mode within 15 cm⁻¹ of zero counts as 15. The modes are the whole cell's, at the lower cutoff. Structures and charges are r²SCAN's. In, Ga and Zn count as bonded to O within 2.65, 2.35 and 2.5 Å, and to H within 2.45, 2.2 and 2.25. A bond to O is broken or made if it passes that by 0.15 Å on both sides. Coordinates are in Å from the O, the vacant site, the H or the middle of two H.", "film's_making": "The film is modelled by 7 cubic, periodic and stoichiometric cells of 180 atoms, with no surface and no hydrogen of their own. A learned potential cooled each from a melt, at 30 K/ps from 1,900 to 700 K, at no pressure. Most compositions were cooled more slowly, but those like this one then tend to crystallise. 5 more of this film's cells were dropped for beginning to crystallise. r²SCAN relaxed the cells to zero pressure, though a cube keeps a shear stress of about 1 GPa, and aged them: it put a vacancy (neutral, and +2) or a proton at each O, or a hydride beside each metal atom, relaxed, undid that and relaxed again, and kept any form that was over 0.04 eV lower with no O–O or metal–metal bond. A wider search can still find lower ones. A sputtered or ALD film isn't made so, and its structure may differ.", "known_errors": "At 34 sites r²SCAN's search was repeated with twice the effort and another seed. Of their 50 lowest barriers, 37 stayed within 0.05 eV. The rest moved by a median of 24%, and three several-fold, mostly as the defect began in another form. At the full cutoff and with opposite finite differences, 12 hops' r²SCAN prefactors moved by 0.08 of a decade (root mean square; 20%), but the harmonic approximation itself wasn't tested. Converged again in cells eight times as large, in r²SCAN at the lower cutoff, 61 barriers moved by 0.10 eV (root mean square; 12% of their mean), and most where the defect rearranges the film widely. Nine more had saddles whose filled level lay over r²SCAN's conduction edge or within 0.3 eV of it, and at least four of those ionised. Even with their electrons kept at the defect, the nine fell by 25% on average (17% in HSE06 at those structures), and two by over 75%. At the same structures, 31 r²SCAN barriers differed in VASP by 0.05 eV (root mean square; 6%). Against the RPA at the same structures, 36 barriers of defects with H were on average 12% lower in r²SCAN, and 7 to 8% in HSE06 and DD-PBE0, while HISS's scattered by 12%. For 24 of bare vacancies, the root mean square difference was 5% in HSE06 and DD-PBE0, 10% in r²SCAN and 14% in HISS.", "lab_check": "We found no measured barrier or rate that is known to be this defect's, so these values are unchecked. Models of films' anneals and transistors' drift that were built on like calculations have missed their tests against measurements.", "cell": {"atoms": "In72 O108", "side_Å": 13.55, "film's_density_g/cm³": 6.77}, "site": "cell 2, site 78 (In3), an O that was chosen at random, apart from its cell's others", "charges": [{"charge": "+1", "start": {"vacant_O_site_in_the_perfect_film": {"its_metals_(and_how_many_O_each_has)": "In at 2.07 Å (5 O), In at 2.08 Å (6 O), In at 2.14 Å (6 O)", "Bader_charge_e": -1.32, "electron's_potential_energy_over_the_mean_at_O_eV": 0.48}, "hydrogen_is": "H on metal", "hydrogen": [{"nearest_O_Å": 2.755, "its_metals": "In at 1.98 Å (5 O), In at 2.18 Å (5 O)", "Bader_charge_e": -0.51}]}, "search": "48 relaxations at neighbouring places, 21 NEBs and 22 saddles", "ionising": "It can give electrons to the conduction band, as it becomes a hydroxyl. In r²SCAN the lowest such way found has its top 1.02 eV over the start. That is only an upper bound, and has no rate, since the band lies well over its true edge at this k-point. That way is lower than any hop that was found at this charge, so in r²SCAN it would probably ionise first.", "hops": [{"hop": "from H on metal to a hydroxyl", "saddles_on_the_way": 2, "H_moves_Å": [2.18], "film's_change": {"furthest_move": "In by 0.98 Å", "move_over_0.5_Å": "1 In and 3 O", "bonds_broken": "3 In–O", "bonds_made": "3 In–O"}, "saddle": {"its_unstable_mode_moves_most": "H", "hydrogen": [{"nearest_O_Å": 1.455, "its_metals": "In at 2.08 Å (4 O), In at 2.17 Å (5 O)", "Bader_charge_e": -0.08}], "atoms_within_3.5_Å_of_the_moving_H_xyz": "H 0.00 0.00 0.00; O -1.32 -0.60 0.10; In 1.08 1.21 -1.31; In -0.28 -1.56 -1.48; In 2.03 -1.18 1.19; O -0.26 2.59 -0.48; O -0.46 0.28 -2.72; In -1.34 -1.12 2.19; O 0.86 -2.75 0.07; O 0.61 -0.89 2.76; O -2.07 0.93 2.11; In -0.92 2.68 1.52; In -3.29 0.47 0.11", "imaginary_wavenumber_cm⁻¹": 1366}, "end": {"hydrogen_is": "a hydroxyl", "hydrogen": [{"nearest_O_Å": 0.991, "next_O_Å": 1.87, "between_those_O_Å": 2.84, "nearest_O's_metals": "In at 2.22 Å (5 O), In at 2.24 Å (5 O), In at 2.27 Å (5 O)", "Bader_charge_e": 0.59}], "trapped_electrons": {"of_the_highest_filled_level": "In with 4 O has 19% (and gains 0.66 e), In with 5 O has 7% (and gains 0.21 e), In with 5 O has 5% (and gains 0.18 e)", "closest_of_those_metals": "In–In at 2.97 Å, against 3.20 in the perfect film"}}, "end_over_the_start_eV": {"r²SCAN": 0.04, "HSE06": 0.0, "DD-PBE0": 0.02, "HISS": 0.27, "HSE06, relaxed": -0.01}, "barrier_eV": {"r²SCAN": 1.3, "HSE06": 1.37, "DD-PBE0": 1.38, "HISS": 1.66, "HSE06, relaxed": 1.37}, "barrier's_range_across_methods": {"eV": 0.36, "percent_of_their_mean": 26}, "repeats": [{"method": "Exact exchange with RPA correlation in our DFT code, on r²SCAN's orbitals, with a screening cutoff of 200 eV and at the same k-point and structures. The program warns of so coarse a mesh, but in one InGaZnO₄ cell a 2×2×2 one moved a level and two barriers by under 0.01 eV (about 1% of a barrier).", "barrier_eV": 1.48}], "zero-point_change_eV": -0.05, "rates": {"100 °C": {"prefactor_THz": 110.0, "log10_of_the_rate_per_second": {"r²SCAN": -3.6, "HSE06": -4.5, "DD-PBE0": -4.6, "HISS": -8.5, "HSE06, relaxed": -4.5}, "range_in_decades": 4.9, "H's_rate_over_D's": 3.9}, "250 °C": {"prefactor_THz": 34.0, "log10_of_the_rate_per_second": {"r²SCAN": 1.0, "HSE06": 0.3, "DD-PBE0": 0.2, "HISS": -2.5, "HSE06, relaxed": 0.3}, "range_in_decades": 3.5, "H's_rate_over_D's": 2.0}, "400 °C": {"prefactor_THz": 24.0, "log10_of_the_rate_per_second": {"r²SCAN": 3.6, "HSE06": 3.1, "DD-PBE0": 3.0, "HISS": 0.9, "HSE06, relaxed": 3.1}, "range_in_decades": 2.7, "H's_rate_over_D's": 1.7}}, "notes": ["At the end, in r²SCAN, the highest filled level lies over the conduction edge or within 0.3 eV of it, so in a larger cell the band may take its electrons."]}, {"hop": "H moves among the metals", "saddles_on_the_way": 1, "H_moves_Å": [3.33], "film's_change": {"furthest_move": "O by 0.97 Å", "move_over_0.5_Å": "4 O", "bonds_broken": "5 In–O", "bonds_made": "3 In–O"}, "saddle": {"its_unstable_mode_moves_most": "H", "hydrogen": [{"nearest_O_Å": 2.284, "its_metals": "In at 1.99 Å (5 O), In at 2.29 Å (5 O), In at 2.30 Å (4 O)", "Bader_charge_e": -0.49}], "atoms_within_3.5_Å_of_the_moving_H_xyz": "H 0.00 0.00 0.00; In -0.93 1.75 -0.18; O 0.37 -1.98 1.08; In 1.23 0.42 1.88; In -1.53 -1.67 0.41; O 1.17 2.04 0.37; O -2.49 0.26 0.32; In 1.82 -1.99 -0.43; O 2.80 -0.22 0.44; O -0.69 1.75 -2.25; O -1.92 -1.62 -1.63; O -1.45 2.28 1.84; In 3.03 1.39 -0.90", "imaginary_wavenumber_cm⁻¹": 231}, "end": {"hydrogen_is": "H on metal", "hydrogen": [{"nearest_O_Å": 2.42, "its_metals": "In at 1.82 Å (5 O), In at 1.99 Å (4 O)", "Bader_charge_e": -0.46}]}, "end_over_the_start_eV": {"r²SCAN": 1.31, "HSE06": 1.29, "DD-PBE0": 1.3, "HISS": 1.34, "HSE06, relaxed": 1.27}, "barrier_eV": {"r²SCAN": 1.5, "HSE06": 1.53, "DD-PBE0": 1.53, "HISS": 1.65, "HSE06, relaxed": 1.49}, "barrier's_range_across_methods": {"eV": 0.16, "percent_of_their_mean": 10}, "zero-point_change_eV": -0.01, "rates": {"100 °C": {"prefactor_THz": 12.0, "log10_of_the_rate_per_second": {"r²SCAN": -7.1, "HSE06": -7.5, "DD-PBE0": -7.6, "HISS": -9.2, "HSE06, relaxed": -7.0}, "range_in_decades": 2.2, "H's_rate_over_D's": 1.2}, "250 °C": {"prefactor_THz": 13.0, "log10_of_the_rate_per_second": {"r²SCAN": -1.3, "HSE06": -1.6, "DD-PBE0": -1.7, "HISS": -2.8, "HSE06, relaxed": -1.2}, "range_in_decades": 1.5, "H's_rate_over_D's": 1.2}, "400 °C": {"prefactor_THz": 13.0, "log10_of_the_rate_per_second": {"r²SCAN": 1.9, "HSE06": 1.7, "DD-PBE0": 1.6, "HISS": 0.8, "HSE06, relaxed": 2.0}, "range_in_decades": 1.2, "H's_rate_over_D's": 1.2}}}, {"hop": "from H on metal to a hydroxyl", "saddles_on_the_way": 2, "H_moves_Å": [3.04], "film's_change": {"furthest_move": "In by 1.03 Å", "move_over_0.5_Å": "3 In and 1 O", "bonds_broken": "3 In–O", "bonds_made": "2 In–O"}, "saddle": {"its_unstable_mode_moves_most": "H", "hydrogen": [{"nearest_O_Å": 1.58, "its_metals": "In at 2.10 Å (4 O), In at 2.44 Å (5 O)", "Bader_charge_e": -0.14}], "atoms_within_3.5_Å_of_the_moving_H_xyz": "H 0.00 0.00 0.00; O -0.13 1.09 1.14; In -0.11 0.19 -2.09; In 0.86 -2.24 0.42; O 1.97 -0.62 1.44; O -1.48 1.56 -1.34; In 2.41 0.81 0.01; In -2.22 1.52 0.64; O 1.60 1.38 -1.80; In 0.23 -0.07 2.89; O -0.59 -2.04 1.99; O 2.14 -2.41 -1.17", "imaginary_wavenumber_cm⁻¹": 1314}, "end": {"hydrogen_is": "a hydroxyl", "hydrogen": [{"nearest_O_Å": 0.971, "next_O_Å": 2.31, "between_those_O_Å": 2.87, "nearest_O's_metals": "In at 2.25 Å (6 O), In at 2.34 Å (6 O), In at 2.35 Å (5 O)", "Bader_charge_e": 0.57}], "trapped_electrons": {"of_the_highest_filled_level": "In with 4 O has 20% (and gains 0.68 e), In with 5 O has 9% (and gains 0.27 e), In with 5 O has 5% (and gains 0.17 e)", "closest_of_those_metals": "In–In at 2.96 Å, against 3.20 in the perfect film"}}, "end_over_the_start_eV": {"r²SCAN": -0.36, "HSE06": -0.4, "DD-PBE0": -0.38, "HISS": -0.18, "HSE06, relaxed": -0.38}, "barrier_eV": {"r²SCAN": 1.53, "HSE06": 1.63, "DD-PBE0": 1.64, "HISS": 1.93, "HSE06, relaxed": 1.62}, "barrier's_range_across_methods": {"eV": 0.4, "percent_of_their_mean": 24}, "zero-point_change_eV": -0.06, "rates": {"100 °C": {"prefactor_THz": 430.0, "log10_of_the_rate_per_second": {"r²SCAN": -6.0, "HSE06": -7.4, "DD-PBE0": -7.5, "HISS": -11.4, "HSE06, relaxed": -7.3}, "range_in_decades": 5.4, "H's_rate_over_D's": 3.5}, "250 °C": {"prefactor_THz": 150.0, "log10_of_the_rate_per_second": {"r²SCAN": -0.6, "HSE06": -1.5, "DD-PBE0": -1.6, "HISS": -4.4, "HSE06, relaxed": -1.5}, "range_in_decades": 3.8, "H's_rate_over_D's": 2.0}, "400 °C": {"prefactor_THz": 110.0, "log10_of_the_rate_per_second": {"r²SCAN": 2.6, "HSE06": 1.8, "DD-PBE0": 1.8, "HISS": -0.4, "HSE06, relaxed": 1.9}, "range_in_decades": 3.0, "H's_rate_over_D's": 1.7}}}]}], "note_on_the_runs": "A run of rough relaxations has up to four, with the time of all and the steps of the longest.", "run_times": ["rough r²SCAN relaxations of a search, in our DFT code, 17 runs (180 atoms): 393 to 715 s each on 8 vCPUs (AMD EPYC).", "rough r²SCAN bands, with their saddles and descents, in our DFT code, 21 runs (180 atoms): 139 to 2,805 s each on 8 vCPUs (AMD EPYC).", "r²SCAN saddle search and single point, in our DFT code, 4 runs (180 atoms): 374 to 493 s each on 8 vCPUs (AMD EPYC).", "single points in HSE06, DD-PBE0, HISS, with the search for lower states, in our DFT code, 6 runs (180 atoms): 44 to 120 s each on one H200.", "HSE06 saddle search and single point, in our DFT code, 3 runs (180 atoms): 31 to 39 s each on one H200.", "r²SCAN relaxation and single point, in our DFT code, 3 runs (180 atoms): 267 to 402 s each on 8 vCPUs (AMD EPYC).", "HSE06 relaxation and single point, in our DFT code, 3 runs (180 atoms): 22 to 25 s each on one H200.", "the whole cell's rough r²SCAN force constants, by finite differences, in our DFT code, 4 runs (180 atoms): 193 to 261 s each on one H200.", "single point with r²SCAN, then the RPA, in our DFT code, 2 runs (180 atoms): 118 to 120 s each on one H200."]}